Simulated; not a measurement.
{"material": "amorphous Si₈₀Mg₂₀ oxynitride with 37% N", "family": "silicate, aluminate and oxynitride glasses", "design": {"Al": 0, "Mg": 20, "Sr": 0, "La": 0, "Y": 0, "Sc": 0, "Ta": 0, "Ti": 0, "nitrogen": 37}, "nominal_atomic_percent": {"Si": 31.76, "Mg": 7.94, "O": 37.99, "N": 22.31}, "method": "One small cell of this glass, which a learned potential quenched from the melt. r²SCAN in the DFT code relaxed the atoms without spin, in a cell whose volume the potential had set, and HSE06 was run on the result. A gap lies between a cell's highest filled and lowest empty levels at Γ, so tail and defect states count. The formation energy is from the elements' crystals and O₂ and N₂ molecules, with no correction. The quench is many orders of magnitude faster than any real melt's, and the glass has no hydrogen or pores, so a deposited film may be denser or lighter. This composition may crystallise, unmix or lose nitrogen when it is really melted.", "check_against_measurements": "None of these values has been checked against measurements.", "atoms_in_the_cell": {"Mg": 7, "N": 18, "O": 30, "Si": 25}, "shows_crystalline_order": false, "formation_energy_ev_per_atom": -2.141, "r2scan_gap_ev": 3.741, "hse06_gap_ev": 4.691, "relaxation": {"converged": true, "steps": 5, "energy_change_ev": -0.119, "largest_force_left_ev_per_angstrom": 0.047}, "structure_from_the_learned_potential": {"cubic_cell_side_angstrom": 9.971, "positions_angstrom": {"Mg": [[7.554, 2.757, 8.373], [7.308, 4.237, 5.217], [4.876, 1.74, 2.883], [1.975, 5.295, 0.214], [7.146, 7.836, 1.677], [4.919, 3.141, 9.813], [3.797, 8.531, 2.452]], "N": [[8.265, 4.545, 8.929], [1.141, 2.438, 5.221], [2.363, 7.383, 3.436], [5.976, 5.015, 0.346], [8.963, 2.273, 1.011], [8.972, 1.604, 3.774], [6.162, 2.586, 4.475], [3.602, 4.624, 9.022], [9.258, 4.24, 3.555], [5.206, 8.082, 5.574], [3.889, 3.605, 6.285], [1.84, 4.768, 4.66], [5.105, 6.228, 7.724], [4.076, 8.86, 7.973], [7.656, 9.521, 0.485], [3.189, 9.467, 0.666], [4.573, 0.916, 6.204], [3.688, 2.309, 1.279]], "O": [[3.715, 1.481, 8.77], [6.833, 0.052, 4.721], [9.418, 1.648, 8.38], [6.45, 3.153, 6.923], [9.485, 0.448, 6.144], [1.176, 2.789, 2.321], [6.779, 1.318, 2.336], [9.363, 9.013, 8.342], [4.112, 7.091, 0.205], [6.768, 8.547, 7.823], [2.559, 5.914, 6.86], [1.8, 0.327, 7.452], [5.642, 7.623, 2.903], [1.942, 7.62, 8.777], [0.732, 3.8, 8.972], [9.413, 4.256, 6.368], [0.898, 9.608, 4.123], [1.416, 1.442, 0.042], [6.868, 5.999, 4.773], [4.408, 0.015, 3.645], [9.701, 7.07, 3.638], [7.749, 7.117, 9.666], [2.943, 4.843, 2.196], [4.322, 5.76, 4.266], [3.399, 2.78, 3.771], [0.172, 6.209, 7.879], [1.048, 7.785, 5.951], [0.549, 5.615, 1.441], [6.52, 1.956, 9.766], [8.024, 5.915, 1.766]], "Si": [[9.455, 5.779, 2.606], [1.026, 7.955, 4.28], [3.825, 5.02, 7.363], [7.272, 1.405, 3.943], [3.506, 0.439, 7.505], [5.28, 2.533, 5.985], [4.825, 5.785, 9.418], [0.336, 4.013, 4.958], [2.992, 1.109, 0.28], [1.459, 6.998, 7.315], [2.821, 5.793, 3.64], [7.553, 5.515, 0.131], [0.142, 0.299, 7.612], [9.612, 4.716, 8.018], [3.302, 8.332, 9.418], [5.219, 9.706, 5.019], [9.53, 2.746, 2.588], [7.894, 8.636, 9.026], [2.656, 3.304, 5.136], [5.348, 7.885, 7.276], [2.738, 3.211, 2.312], [0.169, 2.38, 9.697], [5.584, 6.835, 4.358], [0.247, 0.983, 4.806], [7.498, 1.186, 0.838]]}}, "structure_relaxed_by_dft": {"cubic_cell_side_angstrom": 9.971, "positions_angstrom": {"Mg": [[7.535, 2.739, 8.367], [7.274, 4.274, 5.258], [4.878, 1.765, 2.908], [1.992, 5.326, 0.211], [7.149, 7.844, 1.691], [4.931, 3.174, 9.842], [3.799, 8.547, 2.447]], "N": [[8.263, 4.532, 8.924], [1.126, 2.435, 5.205], [2.377, 7.399, 3.439], [5.98, 5.025, 0.346], [8.957, 2.288, 1.024], [8.965, 1.606, 3.786], [6.154, 2.592, 4.496], [3.613, 4.633, 9.025], [9.256, 4.249, 3.546], [5.194, 8.081, 5.551], [3.893, 3.608, 6.278], [1.824, 4.769, 4.648], [5.114, 6.225, 7.719], [4.092, 8.849, 7.977], [7.644, 9.524, 0.482], [3.18, 9.463, 0.654], [4.574, 0.907, 6.201], [3.679, 2.295, 1.291]], "O": [[3.718, 1.476, 8.764], [6.832, 0.041, 4.708], [9.407, 1.638, 8.406], [6.404, 3.169, 6.958], [9.473, 0.45, 6.162], [1.172, 2.786, 2.326], [6.784, 1.323, 2.341], [9.366, 9.011, 8.348], [4.113, 7.091, 0.198], [6.765, 8.551, 7.827], [2.595, 5.917, 6.824], [1.794, 0.321, 7.461], [5.639, 7.63, 2.901], [1.956, 7.589, 8.76], [0.739, 3.789, 8.969], [9.389, 4.23, 6.362], [0.881, 9.606, 4.12], [1.412, 1.448, 0.049], [6.873, 6.027, 4.779], [4.408, 0.028, 3.641], [9.702, 7.065, 3.63], [7.759, 7.112, 9.657], [2.946, 4.837, 2.205], [4.333, 5.752, 4.248], [3.38, 2.774, 3.783], [0.208, 6.173, 7.854], [1.06, 7.781, 5.943], [0.566, 5.594, 1.439], [6.523, 1.972, 9.784], [8.042, 5.93, 1.761]], "Si": [[9.469, 5.78, 2.589], [1.028, 7.951, 4.266], [3.835, 5.025, 7.362], [7.26, 1.409, 3.954], [3.528, 0.418, 7.511], [5.27, 2.524, 6.001], [4.839, 5.793, 9.414], [0.323, 4.006, 4.946], [2.993, 1.105, 0.27], [1.489, 6.98, 7.289], [2.827, 5.811, 3.647], [7.558, 5.516, 0.122], [0.14, 0.292, 7.628], [9.61, 4.701, 8.014], [3.309, 8.321, 9.41], [5.217, 9.695, 5.006], [9.527, 2.756, 2.593], [7.884, 8.626, 9.027], [2.642, 3.321, 5.144], [5.358, 7.873, 7.247], [2.73, 3.211, 2.325], [0.167, 2.383, 9.705], [5.59, 6.838, 4.342], [0.232, 0.971, 4.815], [7.492, 1.188, 0.842]]}}, "run_times": ["a learned potential's quench at 7 K/ps in LAMMPS, 4 melts to a run, 4 runs (403 atoms): 4,484 to 4,550 s each on 4 vCPUs (AMD EPYC).", "a learned potential's quench of 6 small cells in LAMMPS (81 atoms): 314 s on 4 vCPUs (AMD EPYC).", "r²SCAN relaxation, 6 runs (80 to 81 atoms): 15 to 28 s each on 16 vCPUs (AMD EPYC, Intel Xeon).", "r²SCAN single point, 6 runs (80 to 81 atoms): 6 to 10 s each on 16 vCPUs (AMD EPYC, Intel Xeon).", "HSE06 single point, 6 runs (80 to 81 atoms): 12 to 23 s each on 16 vCPUs (AMD EPYC, Intel Xeon)."]}